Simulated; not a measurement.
{"formula": "MnNbS5", "space_group": "P2_1/m", "property": "phonon spectrum", "method": {"name": "harmonic phonons by finite displacements in r²SCAN+rVV10", "program": "Our DFT code for the forces and phonopy 4.13 for the interpolation, with our own scripts for the force constants and sums", "known_error": "In our tests of r²SCAN, 11 of 136 crystals with a measured structure had an imaginary mode, and in 7 crystals whose lowest mode was at 20i to 73i cm⁻¹, VASP's lay within 9 cm⁻¹ of it."}, "notes": ["The force constants are from frozen waves at 8 distinct wavevectors, on a superlattice that is at least 6 Å across.", "Its magnetic state has less symmetry than its space group, as has any distortion that comes with it, which can split modes, and where it makes two kinds of one named point, the softer is listed.", "The electrons are smeared by 0.15 eV, which weakens any anomaly that comes from the Fermi surface.", "The zone's boundary is listed only where a wave doubles the cell.", "The k-points can move a metal's low modes far: in our tests a denser mesh raised one by half in one metal, and made a large imaginary one real in another.", "A negative frequency is an imaginary one.", "Wavevectors q are in the reciprocal axes of the conventional cell.", "The remaining notes are on the crystal's structure and ground state.", "Without a U, r²SCAN+rVV10 can turn an insulating sulfide or selenide with moments into a metal, as r²SCAN did GaV₄S₈ in our tests, though most such metals had no gap in HSE06 either.", "r²SCAN+rVV10 can give a metal moments that are too large, or that the real one lacks, and can choose the wrong order."], "caution": "Some of these results are doubtful; see the notes after them.", "values": {"has_imaginary_modes": true, "most_imaginary_frequency_cm-1": -73, "most_imaginary_at": "Γ", "highest_frequency_cm-1": 540, "optical_frequencies_at_gamma_cm-1": [-73, 71, 86, 90, 97, 114, 116, 140, 140, 164, 183, 208, 213, 217, 232, 233, 248, 251, 255, 261, 264, 285, 287, 296, 298, 302, 309, 313, 316, 324, 331, 339, 351, 361, 363, 379, 391, 537, 540], "frequencies_at_zone_boundary_cm-1": {"q = (1/2, 0, 0)": [-63, 28, 36, 44, 68, 87, 87, 104, 108, 113, 133, 138, 155, 182, 211, 214, 217, 232, 234, 246, 249, 258, 260, 264, 285, 287, 295, 298, 303, 306, 310, 315, 324, 329, 344, 349, 362, 362, 378, 392, 537, 540], "q = (1/2, 0, 1/2)": [-35, 38, 42, 51, 61, 73, 99, 113, 113, 114, 147, 148, 150, 174, 210, 214, 217, 228, 234, 235, 248, 257, 262, 264, 286, 294, 294, 299, 299, 304, 310, 316, 324, 329, 344, 346, 359, 366, 377, 391, 539, 539], "q = (0, 0, 1/2)": [-34, 29, 36, 41, 59, 71, 100, 103, 105, 114, 145, 156, 170, 174, 210, 213, 218, 225, 234, 234, 247, 256, 263, 264, 285, 294, 294, 296, 300, 306, 310, 316, 324, 334, 339, 348, 358, 366, 378, 391, 538, 540], "q = (1/2, 1/2, 0)": [42, 59, 109, 109, 124, 125, 139, 139, 157, 161, 163, 168, 173, 174, 196, 216, 245, 248, 253, 257, 259, 262, 271, 272, 278, 278, 294, 300, 305, 306, 309, 310, 322, 327, 333, 336, 342, 343, 350, 353, 525, 525], "q = (0, 1/2, 0)": [42, 60, 105, 105, 121, 121, 143, 144, 153, 158, 169, 173, 176, 177, 193, 213, 243, 248, 252, 257, 258, 262, 269, 269, 280, 280, 296, 300, 305, 306, 309, 310, 322, 328, 331, 334, 343, 343, 351, 354, 525, 525], "q = (1/2, 1/2, 1/2)": [81, 87, 110, 112, 123, 124, 144, 146, 157, 160, 161, 164, 170, 171, 200, 217, 250, 253, 256, 257, 257, 258, 269, 270, 280, 281, 291, 292, 304, 304, 311, 311, 323, 325, 331, 333, 344, 346, 351, 354, 525, 525], "q = (0, 1/2, 1/2)": [81, 89, 109, 110, 118, 118, 148, 149, 160, 161, 161, 163, 172, 174, 200, 216, 248, 250, 255, 257, 257, 260, 269, 269, 280, 281, 292, 293, 304, 304, 310, 311, 323, 324, 331, 333, 344, 346, 352, 354, 525, 525]}, "dispersion_cm-1": {"(ζ, 0, 0)": {"ζ = 0": [-73, 0, 0, 0, 71, 86, 90, 97, 114, 116, 140, 140, 164, 183, 208, 213, 217, 232, 233, 248, 251, 255, 261, 264, 285, 287, 296, 297, 302, 309, 313, 315, 324, 331, 339, 351, 361, 363, 379, 391, 537, 540], "ζ = 1/4*": [-69, 19, 24, 30, 70, 86, 89, 101, 110, 114, 136, 141, 158, 182, 209, 213, 217, 232, 233, 248, 249, 257, 260, 264, 285, 287, 295, 298, 302, 308, 311, 315, 324, 330, 341, 350, 361, 363, 378, 392, 537, 540], "ζ = 1/2": [-63, 28, 36, 44, 68, 87, 87, 104, 108, 113, 133, 138, 155, 182, 211, 214, 217, 232, 234, 246, 249, 258, 260, 264, 285, 287, 295, 298, 303, 306, 310, 315, 324, 329, 344, 349, 362, 362, 378, 392, 537, 540]}, "(0, ζ, 0)": {"ζ = 0": [-73, 0, 0, 0, 71, 86, 90, 97, 114, 116, 140, 140, 164, 183, 208, 213, 217, 232, 233, 248, 251, 255, 261, 264, 285, 287, 296, 297, 302, 309, 313, 315, 324, 331, 339, 351, 361, 363, 379, 391, 537, 540], "ζ = 5/24*": [-81, 55, 65, 84, 96, 108, 118, 121, 130, 136, 139, 144, 153, 176, 204, 229, 242, 245, 252, 253, 259, 261, 265, 271, 275, 279, 288, 296, 301, 308, 315, 320, 327, 333, 334, 336, 342, 353, 365, 378, 532, 534], "ζ = 1/4*": [-81, 68, 78, 92, 106, 115, 122, 125, 131, 140, 142, 149, 155, 174, 203, 224, 244, 249, 255, 259, 263, 265, 265, 272, 276, 279, 287, 295, 300, 306, 316, 319, 328, 331, 333, 335, 336, 350, 360, 373, 531, 532], "ζ = 1/2": [42, 60, 105, 105, 121, 121, 143, 144, 153, 158, 169, 173, 176, 177, 193, 213, 243, 248, 252, 257, 258, 262, 269, 269, 280, 280, 296, 300, 305, 306, 309, 310, 322, 328, 331, 334, 343, 343, 351, 354, 525, 525]}, "(0, 0, ζ)": {"ζ = 0": [-73, 0, 0, 0, 71, 86, 90, 97, 114, 116, 140, 140, 164, 183, 208, 213, 217, 232, 233, 248, 251, 255, 261, 264, 285, 287, 296, 297, 302, 309, 313, 315, 324, 331, 339, 351, 361, 363, 379, 391, 537, 540], "ζ = 1/4*": [-56, 16, 25, 34, 66, 72, 99, 101, 109, 115, 140, 150, 167, 179, 208, 213, 218, 230, 233, 243, 248, 256, 262, 263, 285, 288, 295, 298, 301, 309, 311, 316, 324, 332, 339, 349, 359, 365, 378, 391, 537, 540], "ζ = 1/2": [-34, 29, 36, 41, 59, 71, 100, 103, 105, 114, 145, 156, 170, 174, 210, 213, 218, 225, 234, 234, 247, 256, 263, 264, 285, 294, 294, 296, 300, 306, 310, 316, 324, 334, 339, 348, 358, 366, 378, 391, 538, 540]}}, "density_of_states": {"bin_width_cm-1": 40, "percent_of_modes": [1, 4, 10, 12, 5, 7, 19, 16, 16, 3, 0, 0, 0, 5], "percent_imaginary": 1.8}, "mean_frequency_cm-1": null, "zero_point_energy_meV_per_atom": null, "vibrational_entropy_J_per_K_mol_atoms": null, "isochoric_heat_capacity_J_per_K_mol_atoms": null}, "structure": {"cell": {"a": 8.806, "b": 3.365, "c": 9.985, "beta": 114.89}, "sites": [["Mn", "2e", 0.0673, 0.25, 0.3923], ["Nb", "2e", 0.7765, 0.25, 0.8642], ["S", "2e", 0.0118, 0.25, 0.131], ["S", "2e", 0.1325, 0.25, 0.6487], ["S", "2e", 0.3408, 0.25, 1.0154], ["S", "2e", 0.4598, 0.25, 0.2414], ["S", "2e", 0.7369, 0.25, 0.5918]], "relaxed_in": "r²SCAN+rVV10", "starting_structure": "a guess, made by putting other elements into a structure that a learned potential had relaxed, and scaling its cell"}, "ground_state": {"method": "r²SCAN+rVV10", "program": "our DFT code", "energy_above_hull_meV_per_atom": 5, "magnetic_order": "antiferromagnetic"}, "notes_on_the_results": {"notes": ["The imaginary modes weren't calculated again with more k-points, although too few can make one where the bands are steep.", "There are imaginary modes at 4 of the 8 wavevectors that were calculated. The lowest calculated mode is 73i cm⁻¹ at Γ. It has 68% of its kinetic energy on S, 19% on Mn and 13% on Nb. S moves furthest. So in r²SCAN the crystal would distort at 0 K, but that functional can invent such a mode in a magnetic metal. In our test it gave a stable ferromagnet (hcp Co) a mode of about 250i cm⁻¹ in two codes, where PBEsol has a real one at 266 cm⁻¹.", "The sums over the modes don't count as values, since they need every mode to be real. With every imaginary mode, which is 1.8% of all, taken as a real one of the same size, the sums over the zone give a mean frequency of 245 cm⁻¹, a zero-point energy of 45.6 meV per atom, and at 298 K an entropy of 25.8 and a heat capacity of 21.9 J/(K·mol of atoms). The lowest gap in the spectrum runs from 183 to 193 cm⁻¹.", "The forces are those of its calculated antiferromagnetic order at 0 K.", "The dispersion's lines are in the reciprocal axes of the conventional cell, and run from Γ up to the wave that doubles the primitive cell. A point with * is interpolated, which is least sure for the lowest branches, and can make a real mode imaginary. On a superlattice under 10 Å across, a low mode with * can be off by half or more, as one was in our test of HfVGe. A mode with * that lies below the lowest calculated one may be the interpolation's own error. The moments make some equivalent directions unlike. Each line is only one of those, and its indices don't say which.", "The remaining notes are on the crystal's structure and ground state.", "A non-collinear magnetic order, of which none was calculated, is likely to be lower.", "In its magnetic order, a distortion strains the crystal by up to 0.3% and shifts atoms by up to 0.03 Å, which is averaged out in the structure that is given."]}, "run_times": {"this_property": ["Our DFT code, r²SCAN+rVV10 single point, 190 runs (spin-polarised): from 34 s to 1.7 min (both of those: 28 atoms, 80 k-points) on 16 vCPUs (AMD EPYC), summing to 3.5 h.", "phonopy, phonon spectrum and thermal properties from given force constants (14 atoms): 3 s on 4 vCPUs (AMD EPYC).", "phonopy, phonon density of states from given force constants (14 atoms): 2 s on 4 vCPUs (AMD EPYC).", "phonopy, phonon dispersion from given force constants (14 atoms): 2 s on 4 vCPUs (AMD EPYC).", "Together these used 56 vCPU-hours."]}}